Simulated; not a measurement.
{"series": "Ordered monolayers: R–COOH → RCOO* + H*; bare α-Al₂O₃(0001); 2.04 molecules per nm²", "what_changes": "the tail", "about": "These values are gathered from the members' own records, and the series may have further members that aren't given here. A pair of members is compared in the methods that have both. The methods disagree on it if two put it in opposite orders, each by more than any stated margin, and it's otherwise too close to tell if one is within that margin. Signs are counted likewise. A percentage is null where the mean size is within the margin. Agreement between methods doesn't show that they're right.", "quantities": [{"quantity": "the energy of the equation, per molecule, in eV", "members": [{"member": "R = 1H,1H,2H,2H-perfluorohexyl", "note": "One of the face's Al has moved by 0.9 Å under the layer, and the values include that change of the face. ", "rev-vdW-DF2": -2.88, "r²SCAN+rVV10": -3.09, "optB88-vdW": -3.27, "BEEF-vdW": -2.64}, {"member": "R = pentafluorophenyl", "rev-vdW-DF2": -2.92, "r²SCAN+rVV10": -3.13, "optB88-vdW": -3.23, "BEEF-vdW": -2.68}, {"member": "R = 1H,1H,2H,2H-perfluorodecyl", "rev-vdW-DF2": -3.13, "r²SCAN+rVV10": -3.42, "optB88-vdW": -3.71, "BEEF-vdW": -3.03}], "agreement": {"margin": 0.1, "r²SCAN+rVV10 against rev-vdW-DF2": {"on_each_member's_sign": {"agree": 3, "disagree": 0}, "on_each_pair's_order": {"agree": 2, "disagree": 0, "too_close_to_tell": 1}, "mean_difference": -0.237, "mean_absolute_difference_as_percent_of_the_mean_size": 8.0, "mean_absolute_difference_in_changes_between_members_as_percent_of_their_mean_size": 32.0}, "optB88-vdW against rev-vdW-DF2": {"on_each_member's_sign": {"agree": 3, "disagree": 0}, "on_each_pair's_order": {"agree": 2, "disagree": 0, "too_close_to_tell": 1}, "mean_difference": -0.427, "mean_absolute_difference_as_percent_of_the_mean_size": 14.3, "mean_absolute_difference_in_changes_between_members_as_percent_of_their_mean_size": 108.0}, "BEEF-vdW against rev-vdW-DF2": {"on_each_member's_sign": {"agree": 3, "disagree": 0}, "on_each_pair's_order": {"agree": 2, "disagree": 0, "too_close_to_tell": 1}, "mean_difference": 0.193, "mean_absolute_difference_as_percent_of_the_mean_size": 6.5, "mean_absolute_difference_in_changes_between_members_as_percent_of_their_mean_size": 56.0}}}, {"quantity": "the change of work function, in eV"}]}